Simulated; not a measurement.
{"material": "Fm-3m SnTe(100) on P2₁2₁2₁ BaSiO₃(001)", "family": "junctions of semiconductors and insulators", "design": {"substrate": "BaSiO3", "film": "SnTe", "fit": 1}, "method": "One abrupt interface between two stoichiometric slabs in vacuum, at 0 K, with the film strained to the substrate. Indices are on the axes of each space group's standard setting. Each crystal was relaxed beforehand in r²SCAN+rVV10 in VASP. The learned potential PET-MAD ranked its faces and endings, and with D3 chose the arrangement, and but for magnetic metals and some other magnets set the film's thinning and inner displacements and each slab's far face, which DFT holds as they are. r²SCAN+rVV10 in our DFT code (PAW, 480 eV, dipole correction) relaxed up to 6 Å on each side of the interface, and the same atoms of each slab alone, for up to three pairs of endings. The values are those of the pair with the highest work of separation less the cost of its two cuts, which is the potential's less what the bare slabs gain in DFT. Band edges are those of the unstrained bulk crystals in HSE06, plus any spin–orbit shift, lined up by the atoms' potentials in each slab's middle, and followed to the interface along any field there. The spin–orbit shifts of SnTe are HSE06's own, on that build. They're how far the whole zone's edges move, against the mean potential, when the coupling is turned on. The spin–orbit shifts of BaSiO₃ are from r²SCAN in VASP.", "check_against_measurements": {"summary": "The valence offsets were compared with published measurements on 103 pairs, whatever face was measured, and the conduction offsets on 40, many of them derived from measured gaps. They were 0.91 and 0.93 eV off (root mean square). Half of the valence offsets were within 0.38 eV, but 19 missed by over 1 eV, and the worst by 3.9 eV. Sorted afterwards, those with a face that is said to be made neutral by a partly filled plane, or with a warning of a field, did no better than predicting no change, and those with a gap of over 6 eV were about 1.2 eV off. The work and the dipole are unchecked. About a fifth of the library was added after this comparison: most of its magnets, ordered alloys and semimetals, every crystal of over 24 atoms, and those with Pr, Nd or a noble gas.", "properties": {"valence offset": {"bar": "missed, with a mean error in a change of 0.92 eV, against a bar of 0.35 and 1.76 for predicting no change", "least_change_taken_as_resolved": "0.95 eV"}, "conduction offset": {"bar": "missed, with a mean error in a change of 0.70 eV, against a bar of 0.35 and 1.42 for predicting no change", "least_change_taken_as_resolved": "0.95 eV"}}}, "known_limit": "Our DFT code often warns that a k-mesh, which is shifted off Γ, lacks the crystal's symmetry. For 107 bulk crystals with that warning, the HSE06 gaps were within 0.1 eV of VASP's. Its effect on the slabs is untested.", "warnings": ["Nothing tests how far the two crystals would react in time, or whether this interface could be grown. Other faces, endings or oxygen contents can give very different values."], "caution": "Some of these results are doubtful; see the notes after them.", "substrate": {"formula": "BaSiO3", "space_group": "P2_12_12_1", "lattice_lengths_A": [4.569, 5.577, 12.419], "face": "(001)", "cells_in_the_ending": 1, "outer_planes_before_relaxing": "O, Ba at 0.3 Å, SiO at 1.0 Å, O at 1.5 Å", "on_the_relaxed_bare_face": "each element's outermost atom lies at a depth of 0.0 Å for O, 0.3 Å for Ba and 1.1 Å for Si", "hse06_gap_eV": 6.46, "r2scan_rvv10_gap_without_spin_orbit_coupling_eV": 5.34, "spin_orbit_coupling_included": true, "bare_ionisation_energy_eV": 6.36, "bare_electron_affinity_eV": -0.09}, "film": {"formula": "SnTe", "space_group": "Fm-3m", "lattice_lengths_A": [6.337, 6.337, 6.337], "face": "(100)", "cells_in_the_ending": 1, "outer_planes_before_relaxing": "SnTe, SnTe at 3.2 Å", "on_the_relaxed_bare_face": "each element's outermost atom lies at a depth of 0.0 Å for Te and 0.1 Å for Sn", "note": "The lattice lengths are the unstrained crystal's, and the bare levels the strained film's.", "hse06_gap_eV": null, "r2scan_rvv10_gap_without_spin_orbit_coupling_eV": 0.06, "spin_orbit_coupling_included": true, "bare_ionisation_energy_eV": null, "bare_electron_affinity_eV": null}, "fit": "5 cells of SnTe(100) on 4 of BaSiO₃(001), with [011] along [100], in 101.9 Å² and 190 atoms; the film is strained by +2.0% and −0.4% in the plane and +0.1% along its normal", "values": {"valence_offset_eV": null, "conduction_offset_eV": null, "work_of_separation_J_per_m2": 0.54, "shortest_distance_across_A": 2.26, "interface_dipole_eV": 1.88, "alignment": null}, "standard_errors": {}, "definitions": {"valence_offset_eV": "The film's valence edge less the substrate's.", "conduction_offset_eV": "The film's conduction edge less the substrate's.", "work_of_separation_J_per_m2": "The energy to part the interface into two relaxed slabs, with the film still strained.", "shortest_distance_across_A": "The shortest distance between an atom of the substrate and one of the film.", "interface_dipole_eV": "How far joining raises the film's levels against the substrate's, from where a common vacuum level puts them."}, "search": ["the learned potential PET-MAD, with D3's dispersion, relaxed 32 placings, and has a work of separation of 0.56 J/m² for this one", "BaSiO₃ ends, before relaxing and in one cell of its face, in O, Ba at 0.3 Å, SiO at 1.0 Å, O at 1.5 Å", "SnTe ends, before relaxing and in one cell of its face, in SnTe, SnTe at 3.2 Å"], "other_endings": [], "bonding": "shortest distance across 2.26 Å (Sn–O, the film's atom first); contacts within 1.17 times their covalent radii and 0.7 Å of both atoms' shortest: Sn–O 2.9 per nm² at 2.26–2.37 Å, Te–Ba 5.9 per nm² at 3.33–4.11 Å, Sn–Ba 3.9 per nm² at 3.92–4.10 Å", "structure": {"cell_A": [[4.569, 0.0, 0.0], [0.0, 22.306, 0.0], [0.0, 0.0, 51.84]], "symbols": "O Ba O Si O O Si O Ba O O Ba O Si O O Si O Ba O O Ba O Si O O Si O Ba O O Ba O Si O O Si O Ba O O Ba O Si O O Si O Ba O O Ba O Si O O Si O Ba O O Ba O Si O O Si O Ba O O Ba O Si O O Si O Ba O O Ba O Si O O Si O Ba O O Ba O Si O O Si O Ba O O Ba O Si O O Si O Ba O O Ba O Si O O Si O Ba O Sn Te Sn Te Sn Te Sn Te Sn Te Sn Te Sn Te Sn Te Sn Te Sn Te Sn Te Sn Te Sn Te Sn Te Sn Te Sn Te Sn Te Sn Te Sn Te Sn Te Sn Te Sn Te Sn Te Sn Te Sn Te Sn Te Sn Te Sn Te Sn Te Sn Te Sn Te Sn Te Sn Te Sn Te Sn Te", "substrate_atoms": 120, "positions_from_the_learned_potential_A": [[3.47, 2.27, 6.81], [1.26, 3.79, 7.1], [3.47, 5.15, 7.59], [3.77, 1.13, 7.86], [0.84, 1.17, 8.24], [3.13, 1.52, 9.37], [1.5, 1.66, 9.69], [1.21, 3.23, 9.88], [3.54, 4.53, 10.55], [1.16, 0.66, 10.9], [3.41, 3.43, 12.93], [1.05, 1.76, 13.25], [3.4, 0.45, 13.84], [3.1, 4.47, 14.1], [1.48, 4.36, 14.47], [3.76, 4.01, 15.56], [0.81, 3.89, 15.93], [1.11, 2.34, 16.19], [3.34, 1.03, 16.78], [1.13, 4.94, 17.11], [3.49, 2.09, 19.2], [1.23, 3.77, 19.39], [3.44, 5.08, 20.02], [3.78, 1.0, 20.33], [0.82, 1.01, 20.75], [3.11, 1.42, 21.8], [1.49, 1.62, 22.14], [1.22, 3.19, 22.2], [3.56, 4.41, 22.77], [1.14, 0.7, 23.41], [3.47, 7.85, 6.81], [1.26, 9.37, 7.1], [3.47, 10.73, 7.59], [3.77, 6.7, 7.86], [0.84, 6.75, 8.24], [3.13, 7.09, 9.37], [1.5, 7.23, 9.69], [1.21, 8.8, 9.88], [3.54, 10.11, 10.55], [1.16, 6.24, 10.9], [3.41, 9.01, 12.93], [1.05, 7.33, 13.25], [3.4, 6.02, 13.84], [3.1, 10.05, 14.1], [1.48, 9.93, 14.47], [3.76, 9.58, 15.56], [0.81, 9.47, 15.93], [1.11, 7.92, 16.19], [3.34, 6.61, 16.78], [1.13, 10.51, 17.11], [3.49, 7.7, 19.24], [1.25, 9.38, 19.51], [3.49, 10.69, 20.17], [3.76, 6.62, 20.37], [0.8, 6.62, 20.82], [3.08, 6.99, 21.85], [1.47, 7.17, 22.25], [1.17, 8.72, 22.41], [3.53, 10.14, 23.03], [1.18, 6.11, 23.45], [3.47, 13.42, 6.81], [1.26, 14.95, 7.1], [3.47, 16.31, 7.59], [3.77, 12.28, 7.86], [0.84, 12.33, 8.24], [3.13, 12.67, 9.37], [1.5, 12.81, 9.69], [1.21, 14.38, 9.88], [3.54, 15.69, 10.55], [1.16, 11.82, 10.9], [3.41, 14.58, 12.93], [1.05, 12.91, 13.25], [3.4, 11.6, 13.84], [3.1, 15.62, 14.1], [1.48, 15.51, 14.47], [3.76, 15.16, 15.56], [0.81, 15.05, 15.93], [1.11, 13.49, 16.19], [3.34, 12.19, 16.78], [1.13, 16.09, 17.11], [3.45, 13.26, 19.15], [1.26, 14.9, 19.44], [3.48, 16.16, 20.23], [3.79, 12.26, 20.35], [0.85, 12.42, 20.66], [3.13, 12.77, 21.79], [1.49, 12.79, 22.16], [1.19, 14.35, 22.45], [3.54, 15.48, 23.03], [1.18, 11.64, 23.2], [3.47, 19.0, 6.81], [1.26, 20.52, 7.1], [3.47, 21.88, 7.59], [3.77, 17.86, 7.86], [0.84, 17.9, 8.24], [3.13, 18.24, 9.37], [1.5, 18.39, 9.69], [1.21, 19.96, 9.88], [3.54, 21.26, 10.55], [1.16, 17.39, 10.9], [3.41, 20.16, 12.93], [1.05, 18.49, 13.25], [3.4, 17.18, 13.84], [3.1, 21.2, 14.1], [1.48, 21.09, 14.47], [3.76, 20.74, 15.56], [0.81, 20.62, 15.93], [1.11, 19.07, 16.19], [3.34, 17.76, 16.78], [1.13, 21.66, 17.11], [3.48, 18.73, 19.24], [1.24, 20.44, 19.38], [3.45, 21.77, 20.02], [3.79, 17.71, 20.42], [0.85, 17.8, 20.78], [3.14, 18.21, 21.87], [1.52, 18.42, 22.15], [1.26, 20.0, 22.2], [3.6, 21.17, 22.85], [1.12, 17.58, 23.46], [1.14, 14.93, 44.93], [3.41, 12.66, 45.03], [3.42, 12.67, 42.02], [1.12, 14.89, 41.95], [1.14, 14.9, 38.72], [3.43, 12.67, 38.72], [3.43, 12.67, 35.55], [1.14, 14.9, 35.55], [1.14, 14.9, 32.37], [3.43, 12.67, 32.37], [3.43, 12.66, 29.19], [1.12, 14.89, 29.13], [1.15, 14.62, 26.22], [3.41, 12.69, 26.03], [1.14, 10.47, 44.93], [3.41, 8.2, 45.03], [3.42, 8.21, 42.02], [1.12, 10.43, 41.95], [1.14, 10.44, 38.72], [3.43, 8.21, 38.72], [3.43, 8.21, 35.55], [1.14, 10.44, 35.55], [1.14, 10.44, 32.37], [3.43, 8.21, 32.37], [3.44, 8.11, 29.19], [1.12, 10.44, 29.18], [1.18, 10.36, 26.25], [3.42, 8.3, 26.06], [1.14, 6.0, 44.93], [3.41, 3.74, 45.03], [3.42, 3.75, 42.02], [1.12, 5.97, 41.95], [1.14, 5.98, 38.72], [3.43, 3.75, 38.72], [3.43, 3.75, 35.55], [1.14, 5.98, 35.55], [1.14, 5.98, 32.37], [3.43, 3.75, 32.37], [3.45, 3.75, 29.13], [1.13, 5.99, 29.21], [1.18, 6.02, 25.72], [3.41, 3.88, 26.05], [1.14, 1.54, 44.93], [3.41, 21.58, 45.03], [3.42, 21.6, 42.02], [1.12, 1.51, 41.95], [1.14, 1.52, 38.72], [3.43, 21.59, 38.72], [3.43, 21.59, 35.55], [1.14, 1.52, 35.55], [1.14, 1.52, 32.37], [3.43, 21.59, 32.37], [3.45, 21.66, 29.18], [1.13, 1.54, 29.19], [1.14, 1.25, 25.64], [3.4, 21.61, 26.16], [1.14, 19.39, 44.93], [3.41, 17.12, 45.03], [3.42, 17.13, 42.02], [1.12, 19.35, 41.95], [1.14, 19.36, 38.72], [3.43, 17.13, 38.72], [3.43, 17.13, 35.55], [1.14, 19.36, 35.55], [1.14, 19.36, 32.37], [3.43, 17.13, 32.37], [3.44, 17.28, 29.26], [1.12, 19.37, 29.19], [1.12, 18.73, 25.36], [3.39, 17.06, 26.19]], "relaxed_positions_A": [[3.47, 2.27, 6.81], [1.26, 3.79, 7.1], [3.47, 5.15, 7.59], [3.77, 1.13, 7.86], [0.84, 1.17, 8.24], [3.13, 1.52, 9.37], [1.5, 1.66, 9.69], [1.21, 3.23, 9.88], [3.54, 4.53, 10.55], [1.16, 0.66, 10.9], [3.41, 3.43, 12.93], [1.05, 1.76, 13.25], [3.4, 0.45, 13.84], [3.1, 4.47, 14.1], [1.48, 4.36, 14.47], [3.76, 4.01, 15.56], [0.81, 3.89, 15.93], [1.11, 2.34, 16.19], [3.34, 1.03, 16.78], [1.13, 4.94, 17.11], [3.5, 2.1, 19.17], [1.24, 3.78, 19.42], [3.45, 5.1, 19.97], [3.78, 1.01, 20.3], [0.83, 1.03, 20.72], [3.12, 1.43, 21.78], [1.5, 1.62, 22.12], [1.23, 3.19, 22.2], [3.57, 4.43, 22.8], [1.16, 0.68, 23.38], [3.47, 7.85, 6.81], [1.26, 9.37, 7.1], [3.47, 10.73, 7.59], [3.77, 6.7, 7.86], [0.84, 6.75, 8.24], [3.13, 7.09, 9.37], [1.5, 7.23, 9.69], [1.21, 8.8, 9.88], [3.54, 10.11, 10.55], [1.16, 6.24, 10.9], [3.41, 9.01, 12.93], [1.05, 7.33, 13.25], [3.4, 6.02, 13.84], [3.1, 10.05, 14.1], [1.48, 9.93, 14.47], [3.76, 9.58, 15.56], [0.81, 9.47, 15.93], [1.11, 7.92, 16.19], [3.34, 6.61, 16.78], [1.13, 10.51, 17.11], [3.5, 7.72, 19.2], [1.26, 9.39, 19.54], [3.5, 10.71, 20.12], [3.77, 6.63, 20.34], [0.81, 6.63, 20.78], [3.1, 7.0, 21.81], [1.49, 7.17, 22.22], [1.18, 8.72, 22.38], [3.54, 10.15, 23.05], [1.19, 6.1, 23.4], [3.47, 13.42, 6.81], [1.26, 14.95, 7.1], [3.47, 16.31, 7.59], [3.77, 12.28, 7.86], [0.84, 12.33, 8.24], [3.13, 12.67, 9.37], [1.5, 12.81, 9.69], [1.21, 14.38, 9.88], [3.54, 15.69, 10.55], [1.16, 11.82, 10.9], [3.41, 14.58, 12.93], [1.05, 12.91, 13.25], [3.4, 11.6, 13.84], [3.1, 15.62, 14.1], [1.48, 15.51, 14.47], [3.76, 15.16, 15.56], [0.81, 15.05, 15.93], [1.11, 13.49, 16.19], [3.34, 12.19, 16.78], [1.13, 16.09, 17.11], [3.46, 13.27, 19.11], [1.27, 14.92, 19.47], [3.48, 16.16, 20.2], [3.8, 12.27, 20.31], [0.86, 12.43, 20.62], [3.14, 12.78, 21.76], [1.5, 12.8, 22.13], [1.2, 14.36, 22.42], [3.55, 15.5, 23.05], [1.19, 11.64, 23.15], [3.47, 19.0, 6.81], [1.26, 20.52, 7.1], [3.47, 21.88, 7.59], [3.77, 17.86, 7.86], [0.84, 17.9, 8.24], [3.13, 18.24, 9.37], [1.5, 18.39, 9.69], [1.21, 19.96, 9.88], [3.54, 21.26, 10.55], [1.16, 17.39, 10.9], [3.41, 20.16, 12.93], [1.05, 18.49, 13.25], [3.4, 17.18, 13.84], [3.1, 21.2, 14.1], [1.48, 21.09, 14.47], [3.76, 20.74, 15.56], [0.81, 20.62, 15.93], [1.11, 19.07, 16.19], [3.34, 17.76, 16.78], [1.13, 21.66, 17.11], [3.49, 18.74, 19.21], [1.24, 20.45, 19.41], [3.46, 21.78, 19.97], [3.8, 17.72, 20.4], [0.85, 17.81, 20.76], [3.14, 18.21, 21.86], [1.52, 18.42, 22.15], [1.26, 20.0, 22.19], [3.6, 21.2, 22.87], [1.13, 17.57, 23.45], [1.13, 14.94, 44.93], [3.4, 12.68, 45.02], [3.41, 12.69, 42.01], [1.11, 14.91, 41.94], [1.13, 14.92, 38.71], [3.42, 12.69, 38.71], [3.42, 12.69, 35.54], [1.13, 14.92, 35.54], [1.13, 14.92, 32.37], [3.42, 12.69, 32.37], [3.43, 12.67, 29.21], [1.12, 14.9, 29.15], [1.16, 14.6, 26.25], [3.41, 12.64, 26.01], [1.13, 10.48, 44.93], [3.4, 8.22, 45.02], [3.41, 8.23, 42.01], [1.11, 10.45, 41.94], [1.13, 10.46, 38.71], [3.42, 8.23, 38.71], [3.42, 8.23, 35.54], [1.13, 10.46, 35.54], [1.13, 10.46, 32.37], [3.42, 8.23, 32.37], [3.44, 8.07, 29.19], [1.12, 10.45, 29.18], [1.19, 10.31, 26.27], [3.41, 8.21, 26.04], [1.13, 6.02, 44.93], [3.4, 3.76, 45.02], [3.41, 3.77, 42.01], [1.11, 5.98, 41.94], [1.13, 6.0, 38.71], [3.42, 3.77, 38.71], [3.42, 3.77, 35.54], [1.13, 6.0, 35.54], [1.13, 6.0, 32.37], [3.42, 3.77, 32.37], [3.45, 3.69, 29.14], [1.13, 5.98, 29.18], [1.18, 5.96, 25.77], [3.38, 3.78, 26.06], [1.13, 1.56, 44.93], [3.4, 21.6, 45.02], [3.41, 21.61, 42.01], [1.11, 1.52, 41.94], [1.13, 1.54, 38.71], [3.42, 21.61, 38.71], [3.42, 21.61, 35.54], [1.13, 1.54, 35.54], [1.13, 1.54, 32.37], [3.42, 21.61, 32.37], [3.45, 21.65, 29.2], [1.13, 1.53, 29.17], [1.14, 1.23, 25.68], [3.39, 21.58, 26.18], [1.13, 19.4, 44.93], [3.4, 17.14, 45.02], [3.41, 17.15, 42.01], [1.11, 19.37, 41.94], [1.13, 19.38, 38.71], [3.42, 17.15, 38.71], [3.42, 17.15, 35.54], [1.13, 19.38, 35.54], [1.13, 19.38, 32.37], [3.42, 17.15, 32.37], [3.44, 17.31, 29.27], [1.12, 19.4, 29.16], [1.11, 18.76, 25.38], [3.38, 17.07, 26.19]], "largest_force_eV_per_A": 0.075}, "notes_on_the_results": {"warnings": ["Over the whole zone, and with spin–orbit coupling, HSE06 leaves SnTe next to no gap, so it has no band edges to line up."], "why_null": "Values of hse06_gap_eV, bare_ionisation_energy_eV, bare_electron_affinity_eV, valence_offset_eV, conduction_offset_eV and alignment that aren't known to be sound are left out."}, "run_times": ["structure search with the learned potential PET-MAD and D3 (190 atoms): 853 s on 16 vCPUs (AMD EPYC).", "r²SCAN+rVV10 potentials and edges of a bulk crystal in our DFT code, 2 runs (2 to 20 atoms): 4 to 14 s each on 16 vCPUs (AMD EPYC).", "HSE06 band edges of a bulk crystal in our DFT code, 2 runs (2 to 20 atoms): 4 to 12 s each on 16 vCPUs (AMD EPYC).", "r²SCAN+rVV10 relaxation of a slab in our DFT code, 4 runs (70 to 190 atoms): 154 to 4,196 s each on 16 vCPUs (Intel Xeon).", "r²SCAN+rVV10 single point of a slab in our DFT code (190 atoms): 262 s on 60 vCPUs (Intel Xeon).", "r²SCAN+rVV10 single point of a slab in our DFT code, 2 runs (70 to 120 atoms): 115 to 122 s each on 16 vCPUs (Intel Xeon).", "HSE06 band edges of BaSiO₃, at listed points and over the zone, in our DFT code (20 atoms): 25 s on 16 vCPUs (Intel Xeon).", "HSE06 band edges of SnTe, at listed points and over the zone, in our DFT code (2 atoms): 7 s on 16 vCPUs (AMD EPYC).", "HSE06 band edges of SnTe over the zone, without and with spin–orbit coupling, each started from r²SCAN, in our DFT code (2 atoms): 16 s on 16 vCPUs (Intel Xeon)."]}